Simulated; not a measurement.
{"formula": "Cs2PdPoO6", "space_group": "P-3m1", "property": "effective masses", "method": {"name": "r²SCAN without spin–orbit coupling or phonons, as the bare bands' conductivity masses, averaged over each edge's carriers at 300 K", "program": "The DFT code and BoltzTraP2 26.3.1"}, "notes": ["A carrier's mass is the harmonic mean over directions.", "The distance to the next band is the least at one k-point, among the states within 0.1 eV of the edge.", "A density-of-states mass gives the effective density of states at 300 K, and can lie under the conductivity mass where a band isn't parabolic.", "The remaining notes are on the crystal's structure and ground state.", "Nearly all the compounds of Po from which the hull is built are copies of like elements' compounds, so a missing competing phase is likelier than usual.", "In our tests on compounds of Rh, Ir, Pd, Pt or Au with oxygen or a halogen, the gap in r²SCAN was typically 30 to 50% narrower than HSE06's, which may itself be too wide."], "caution": "Some of these results are doubtful; see the notes after them.", "values": {"electron_mass_mₑ": 3.5, "electron_masses_by_direction_mₑ": {"in the ab plane": 3.2, "along c": 4.1}, "electron_density_of_states_mass_mₑ": 2.5, "effective_density_of_conduction_states_at_300_K_per_cm3": 9.9e+19, "conduction_bottom_at": "Γ", "distance_to_the_next_conduction_band_eV": 0.54, "hole_mass_mₑ": 5.4, "hole_masses_by_direction_mₑ": {"in the ab plane": 8.7, "along c": 3.0}, "hole_density_of_states_mass_mₑ": 9.6, "effective_density_of_valence_states_at_300_K_per_cm3": 7.4e+20, "valence_top_at": "Γ", "distance_to_the_next_valence_band_eV": 0.0}, "structure": {"cell": {"a": 6.496, "c": 5.538}, "sites": [["Cs", "2d", "1/3", "2/3", 0.1708], ["Pd", "1a", 0, 0, 0], ["Po", "1b", 0, 0, 0.5], ["O", "6i", 0.1345, 0.8655, 0.7578]], "relaxed_in": "r²SCAN", "starting_structure": "a guess, made by putting other elements into another crystal's structure, with its cell estimated from like compounds, by learned potentials and a fit to DFT's volumes"}, "ground_state": {"method": "r²SCAN", "program": "dft", "energy_above_hull_meV_per_atom": 3, "magnetic_order": "none"}, "notes_on_the_results": {"notes": ["Two bands meet at the valence top, to within 5 meV."], "on_the_method": {"known_error": "We have no test on bands as narrow as its electrons' and holes', whose masses depend strongly on the functional, and whose real carriers often hop as small polarons."}}, "run_times": {"this_property": ["r²SCAN single point with band energies (10 atoms, 48 k-points, bands at 51 k-points): 22 s on 4 vCPUs (Intel Xeon).", "r²SCAN single point with band energies, 3 runs (10 atoms, 48 k-points): from 18 s (bands at 132 k-points) to 20 s (bands at 320 k-points) on 16 vCPUs (Intel Xeon), summing to 58 s.", "BoltzTraP2, band interpolation and Boltzmann transport (10 atoms, 9 bands, 155 irreducible k-points): 9 s on 4 vCPUs (AMD EPYC).", "Together these used 18 vCPU-minutes."]}}